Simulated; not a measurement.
{"formula": "Sr4Rh9Ga5", "space_group": "R-3m", "property": "Bader charges", "method": {"name": "r²SCAN, with Bader's analysis of the density", "program": "our DFT code", "known_error": "In our tests on over 100 crystals, our DFT code's and VASP's mean charges of an element differed by 0.01 e in the median, and by about 0.3 e at most, in perchlorates, where our DFT code's match a calculation with all the electrons."}, "notes": ["Sites are numbered by element in the order of the structure's list, and are given only where an element's atoms differ by 0.05 e or more.", "A Bader charge is not an oxidation state: in a salt it's usually smaller, and in an alloy it also counts how the atoms share the space.", "Our own script averages the atoms' charges, and gives any maximum of the density on a bond between two like atoms of a non-metal or metalloid to those atoms.", "Electrons between the atoms, as in an electride, count as an atom's unless the density has a maximum there."], "values": {"mean_charges_e": {"Sr": 1.33, "Rh": -0.77, "Ga": 0.33}, "charges_of_unlike_sites_e": {"Sr1": 1.28, "Sr2": 1.37, "Rh1": -0.73, "Rh2": -0.79, "Ga1": 0.1, "Ga2": 0.42, "Ga3": 0.34}, "mean_basin_volumes_Å3": {"Sr": 17.4, "Rh": 20.7, "Ga": 14.0}}, "structure": {"cell": {"a": 5.673, "c": 35.112}, "sites": [["Sr", "6c", 0, 0, 0.3533], ["Sr", "6c", 0, 0, 0.4497], ["Rh", "9d", 0.5, 0, 0.5], ["Rh", "18h", 0.1662, 0.8338, 0.9417], ["Ga", "3a", 0, 0, 0], ["Ga", "6c", 0, 0, 0.1118], ["Ga", "6c", 0, 0, 0.2215]], "relaxed_in": "r²SCAN", "starting_structure": "a guess, made by putting other elements into another crystal's structure, and relaxing or resizing it with learned potentials"}, "ground_state": {"method": "r²SCAN", "program": "our DFT code", "energy_above_hull_meV_per_atom": 0, "magnetic_order": "none"}, "run_times": {"this_property": ["Our DFT code, r²SCAN single point with Bader charges (18 atoms, 338 k-points): 38 s on 16 vCPUs (Intel Xeon)."]}}